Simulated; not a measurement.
{"series": "Thermal ALD from Ru(C6H6)(chd) and O2", "what_changes": "the film or its face", "about": "These values are gathered from the members' own records, and the series may have further members that aren't given here. A pair of members is compared in the methods that have both. The methods disagree on it if two put it in opposite orders, each by more than any stated margin, and it's otherwise too close to tell if one is within that margin. Signs are counted likewise. A percentage is null where the mean size is within the margin. Agreement between methods doesn't show that they're right.", "quantities": [{"quantity": "the lowest temperature at which the film grows, limited or not, in K", "methods_and_checks": ["Our own mean-field simulations of thermal ALD on one face of the film, every 25 °C from 50 to 650 °C, with rate constants from plane-wave DFT: rev-vdW-DF2's structures and vibrations, and each functional's single points. Doses are 10 Pa of the precursor for 2 s and 100 Pa of each co-reactant for 10 s. optB88-vdW is close kin to rev-vdW-DF2, and RPBE has no dispersion, which can give a molecule a false barrier to landing. The model has only the film's own surface and buries free carbon only where a quantity says so, so it can miss the decomposition that ends a real window. It assumes that by-products never return, so that an uphill cycle can run, that a dose of Si or B limits itself, and that just one layer of a compound film can react in a cycle, and mixes freely. It also assumes that H and a co-reactant's own species don't crowd the precursor's, though in DFT's layers they do. Many windows rest on that, so a note gives rev-vdW-DF2's value with shared crowding where it differs. Each cycle has its own list of steps, whose choice can change a carbon-bearing precursor's growth hundreds of times, and decide whether there is any. A full layer can jam, since a step's products need their whole size in it, which can give a false lack of growth. Growth can be very sensitive to those sizes: making one residue 7% smaller cut one cycle's a hundredfold, and giving fragments that differ only in H their own sizes, in place of one, moved some onsets by over 200 K, in several functionals alike. Growth counts as the film's where it's near its composition, the precursor doesn't go on depositing with its residues, and no one foreign solid stays favoured, with over one atom a nm² of its foreign elements on the face, through all the doses (in unlimited growth, the precursor's) of the last cycle, or of most of the last ones where they swing. One usually is after some dose, so a real film may be impure. Growth doesn't count as self-limited where a longer dose of the precursor, or of a co-reactant with Al or Zn, was found to raise the deposit steeply, to several layers. All four functionals put every checked deposition from a halide, a carbonyl or RuO4 too far uphill, by about half of its enthalpy's mean size, so a lack of growth, or etching, may be false even where they agree. This model missed our pass mark against published processes (70% of each outcome right, and temperatures within 50 K, better than guessing their median and 75% in order). So did an earlier version, whose cases guided its changes. It ran at its own doses, on flat faces, and is fitted to no case, but wasn't built blind to any. Growth counted, self-limited or not, at any temperature that the paper tried, unless one foreign solid stayed favoured. The figures are rev-vdW-DF2's. Its new cases are too few for a pass. Of 6 processes that grew the metal, it grew it in 3, but all of those are just old cases with one more dose. In 6 that grew an oxide or a nitride, it grew no metal, but nothing else either. For 7 precursors, its temperatures of decomposition were a mean 219 K from the published ones (42% of the absolute temperature; +162 K with its sign), or 120 K (23%; +40 K) if their carbon can become graphite, against 85 K for guessing their median. Many of the published ones are only upper bounds, and one is disputed. On the old cases, which are no test of the changes, it grew the metal in 19 of the 24 that did (RPBE in 4, and rev-vdW-DF2 in 2 if every adsorbate crowds every other), and wrongly in 3 of the 11 that didn't. It was off by 78 K (16%; +58 K) in 18 lowest reported temperatures of growth, against 47 K for guessing, and by 267 K (50%; +255 K) in 8 of decomposition, or 126 K (24%; +37 K) with graphite, against 86 K. Temperatures outside 50 to 650 °C count as those ends, and without graphite 9 of the 15 precursors didn't decompose below 650 °C. Most of the processes that grew the metal burn the ligands of Ru, Rh or Ir, and none confirms the model's growth from a chloride, or of a silicide or an aluminide. The model also missed our pass mark on published processes for Co, Cu, Ni, Pt, W and four nitrides, with no silicide or aluminide among them. They were listed beforehand, but the model was then changed after runs on closely related cycles, and a few weren't calculated. In rev-vdW-DF2 it grew the metal in 13 of 15 that did (7 if every adsorbate crowds every other, and 4 in RPBE), though two of those were only a Cu precursor's own decomposition. The count stayed at 13 until more of nitrogen's steps were added, which made it 14, but that came after these results had been seen, so the gain is no test. It grew the metal in just 2 of 12 more that had been set aside as poorer tests. It grew a conducting nitride in 2 of 10 that did, and only from 450 °C. Of 28 that gave an oxide, another nitride or nothing, it wrongly grew the conductor in 11 (4 with that crowding), and nothing in 14. With O₂ or O₃ as the only co-reactant, all 12 processes of Co, Cu, Ni and W really gave oxides, but it gave the metal in 7. It was off by a mean 122 K (23% of the absolute temperature; +89 K with its sign) in 11 lowest reported temperatures of growth, most of all on the nitrides, against 79 K for guessing their median. In 11 temperatures of decomposition, many only bounds and none on Cu or Ni, it was off by 264 K (51%; +264 K), or 135 K (26%; +84 K) with graphite, against 66 K. Those figures count as 650 °C the 2 that didn't grow below that, and the 7 that didn't decompose (1 with graphite)."], "members": [{"member": "Ru(0001)", "note": "None up to 923 K in RPBE. With shared crowding, none. How much of it would form wasn't calculated. At 350 °C rev-vdW-DF2 favours solid C after Ru(C6H6)(chd), by 0.57 eV an atom; and RuO2 after O2, by 0.64 eV an atom. The model keeps such atoms on top, for another dose to remove, so a real film may be less pure, or that solid. Its outcome depends on steps whose tops weren't found. The precursor's carbon has no sink in the model's main runs, so any that stays shuts the face, and limits the growth by assumption. A lack of deposition by the precursor alone, or a window's upper end, is therefore no sign that it's stable. In the other limit, if its carbon can also become graphite with no barrier, which may be too easy, the precursor alone first goes on depositing at 50 °C in rev-vdW-DF2. Only bare C atoms and chains become graphite, so any other fragments can jam the face, and delay that by over 100 K. RuO2 leaves as fast as its vapour pressure in the model allows at 500 °C in RPBE. That rate is an upper bound, and the pressure can be several powers of ten off, so any etching, onset or end of growth there is unsure. Up to 400 °C the film is etched as RuO4 in only some functionals (350 to 400 °C in RPBE), so that may be their error.", "r²SCAN+rVV10": 598.0, "optB88-vdW": 598.0}, {"member": "Ru(10-11)", "note": "None up to 923 K in RPBE. With shared crowding, none. The cycles already deposit from 548 K in rev-vdW-DF2 (solid RuO2) and 548 K in optB88-vdW (solid RuO2), and only the favouring of that solid keeps this from counting. How much of it would form wasn't calculated. At 350 °C rev-vdW-DF2 favours solid C after Ru(C6H6)(chd), by 0.48 eV an atom; and RuO2 after O2, by 0.64 eV an atom. The model keeps such atoms on top, for another dose to remove, so a real film may be less pure, or that solid. The precursor's carbon has no sink in the model's main runs, so any that stays shuts the face, and limits the growth by assumption. A lack of deposition by the precursor alone, or a window's upper end, is therefore no sign that it's stable. In the other limit, if its carbon can also become graphite with no barrier, which may be too easy, the precursor alone first goes on depositing at 325 °C in rev-vdW-DF2. Only bare C atoms and chains become graphite, so any other fragments can jam the face, and delay that by over 100 K. RuO3 leaves as fast as its vapour pressure in the model allows at 625 to 650 °C in r²SCAN+rVV10. That rate is an upper bound, and the pressure can be several powers of ten off, so any etching, onset or end of growth there is unsure. Up to 400 °C the film is etched as RuO4 in only some functionals (325 to 400 °C in RPBE), so that may be their error. Near or below the simulated amounts of O*, DFT's layers rebuild the face or react, so their saturation is unsure, and a real face may go on reacting.", "r²SCAN+rVV10": 598.0, "optB88-vdW": 598.0}, {"member": "Ru(10-15)", "note": "With shared crowding, none. The cycles already deposit from 548 K in optB88-vdW (solid RuO2), and only the favouring of that solid keeps this from counting. How much of it would form wasn't calculated. At 275 °C rev-vdW-DF2 favours solid RuO2 after O2, by 0.70 eV an atom. The model keeps such atoms on top, for another dose to remove, so a real film may be less pure, or that solid. At 300 °C in optB88-vdW the deposit rises in step with the precursor's dose, though the precursor alone deposits almost nothing. That run has only the shared steps, and may crowd the precursor's own O, N or Si differently, so either result may be false. In the model all sites are alike, and each fragment and top has the best place that was found, so on this face every site can act as the step's edge, and the terraces have no paths of their own. As the precursor lands, a ligand already lets go of much of its hold on the metal, so its binding includes that, and its first barriers aren't those of the whole molecule. Whether a search finds such a form is partly chance, and can make similar precursors' binding differ by over 2 eV. The precursor's carbon has no sink in the model's main runs, so any that stays shuts the face, and limits the growth by assumption. A lack of deposition by the precursor alone, or a window's upper end, is therefore no sign that it's stable. In the other limit, if its carbon can also become graphite with no barrier, which may be too easy, the precursor alone first goes on depositing at 300 °C in rev-vdW-DF2. Only bare C atoms and chains become graphite, so any other fragments can jam the face, and delay that by over 100 K. RuO2 or RuO3 leaves as fast as its vapour pressure in the model allows at 550 to 650 °C in rev-vdW-DF2; 600 to 650 °C in r²SCAN+rVV10; 525 to 650 °C in optB88-vdW; 400 to 575 °C in RPBE. That rate is an upper bound, and the pressure can be several powers of ten off, so any etching, onset or end of growth there is unsure. Growth counts as self-limited at 500 °C in rev-vdW-DF2; 550 °C in r²SCAN+rVV10; 500 to 525 °C in optB88-vdW, though it's unlimited at a lower temperature. Only thresholds tell the two apart, so it may still rise in step with the dose. At 275 °C in optB88-vdW the cycles don't settle, but swing, and their mean is given. Such swings need the model's uniform layer, and may not be real. Up to 400 °C the film is etched as RuO4 in only some functionals (300 to 400 °C in RPBE), so that may be their error. Near or below the simulated amounts of O*, DFT's layers rebuild the face or react, so their saturation is unsure, and a real face may go on reacting.", "rev-vdW-DF2": 548.0, "r²SCAN+rVV10": 598.0, "optB88-vdW": 598.0, "RPBE": 473.0}]}, {"quantity": "the lowest temperature at which the precursor by itself goes on depositing its metal, or a carbide, nitride, oxide or phosphide of it, in K", "methods_and_checks": ["Our own mean-field simulations of thermal ALD on one face of the film, every 25 °C from 50 to 650 °C, with rate constants from plane-wave DFT: rev-vdW-DF2's structures and vibrations, and each functional's single points. Doses are 10 Pa of the precursor for 2 s and 100 Pa of each co-reactant for 10 s. optB88-vdW is close kin to rev-vdW-DF2, and RPBE has no dispersion, which can give a molecule a false barrier to landing. The model has only the film's own surface and buries free carbon only where a quantity says so, so it can miss the decomposition that ends a real window. It assumes that by-products never return, so that an uphill cycle can run, that a dose of Si or B limits itself, and that just one layer of a compound film can react in a cycle, and mixes freely. It also assumes that H and a co-reactant's own species don't crowd the precursor's, though in DFT's layers they do. Many windows rest on that, so a note gives rev-vdW-DF2's value with shared crowding where it differs. Each cycle has its own list of steps, whose choice can change a carbon-bearing precursor's growth hundreds of times, and decide whether there is any. A full layer can jam, since a step's products need their whole size in it, which can give a false lack of growth. Growth can be very sensitive to those sizes: making one residue 7% smaller cut one cycle's a hundredfold, and giving fragments that differ only in H their own sizes, in place of one, moved some onsets by over 200 K, in several functionals alike. Growth counts as the film's where it's near its composition, the precursor doesn't go on depositing with its residues, and no one foreign solid stays favoured, with over one atom a nm² of its foreign elements on the face, through all the doses (in unlimited growth, the precursor's) of the last cycle, or of most of the last ones where they swing. One usually is after some dose, so a real film may be impure. Growth doesn't count as self-limited where a longer dose of the precursor, or of a co-reactant with Al or Zn, was found to raise the deposit steeply, to several layers. All four functionals put every checked deposition from a halide, a carbonyl or RuO4 too far uphill, by about half of its enthalpy's mean size, so a lack of growth, or etching, may be false even where they agree. This model missed our pass mark against published processes (70% of each outcome right, and temperatures within 50 K, better than guessing their median and 75% in order). So did an earlier version, whose cases guided its changes. It ran at its own doses, on flat faces, and is fitted to no case, but wasn't built blind to any. Growth counted, self-limited or not, at any temperature that the paper tried, unless one foreign solid stayed favoured. The figures are rev-vdW-DF2's. Its new cases are too few for a pass. Of 6 processes that grew the metal, it grew it in 3, but all of those are just old cases with one more dose. In 6 that grew an oxide or a nitride, it grew no metal, but nothing else either. For 7 precursors, its temperatures of decomposition were a mean 219 K from the published ones (42% of the absolute temperature; +162 K with its sign), or 120 K (23%; +40 K) if their carbon can become graphite, against 85 K for guessing their median. Many of the published ones are only upper bounds, and one is disputed. On the old cases, which are no test of the changes, it grew the metal in 19 of the 24 that did (RPBE in 4, and rev-vdW-DF2 in 2 if every adsorbate crowds every other), and wrongly in 3 of the 11 that didn't. It was off by 78 K (16%; +58 K) in 18 lowest reported temperatures of growth, against 47 K for guessing, and by 267 K (50%; +255 K) in 8 of decomposition, or 126 K (24%; +37 K) with graphite, against 86 K. Temperatures outside 50 to 650 °C count as those ends, and without graphite 9 of the 15 precursors didn't decompose below 650 °C. Most of the processes that grew the metal burn the ligands of Ru, Rh or Ir, and none confirms the model's growth from a chloride, or of a silicide or an aluminide. The model also missed our pass mark on published processes for Co, Cu, Ni, Pt, W and four nitrides, with no silicide or aluminide among them. They were listed beforehand, but the model was then changed after runs on closely related cycles, and a few weren't calculated. In rev-vdW-DF2 it grew the metal in 13 of 15 that did (7 if every adsorbate crowds every other, and 4 in RPBE), though two of those were only a Cu precursor's own decomposition. The count stayed at 13 until more of nitrogen's steps were added, which made it 14, but that came after these results had been seen, so the gain is no test. It grew the metal in just 2 of 12 more that had been set aside as poorer tests. It grew a conducting nitride in 2 of 10 that did, and only from 450 °C. Of 28 that gave an oxide, another nitride or nothing, it wrongly grew the conductor in 11 (4 with that crowding), and nothing in 14. With O₂ or O₃ as the only co-reactant, all 12 processes of Co, Cu, Ni and W really gave oxides, but it gave the metal in 7. It was off by a mean 122 K (23% of the absolute temperature; +89 K with its sign) in 11 lowest reported temperatures of growth, most of all on the nitrides, against 79 K for guessing their median. In 11 temperatures of decomposition, many only bounds and none on Cu or Ni, it was off by 264 K (51%; +264 K), or 135 K (26%; +84 K) with graphite, against 66 K. Those figures count as 650 °C the 2 that didn't grow below that, and the 7 that didn't decompose (1 with graphite)."], "members": [{"member": "Ru(0001)", "note": "No temperature can be given in RPBE. Perhaps lower in rev-vdW-DF2, r²SCAN+rVV10 and optB88-vdW. Its outcome depends on steps whose tops weren't found. The precursor's carbon has no sink in the model's main runs, so any that stays shuts the face, and limits the growth by assumption. A lack of deposition by the precursor alone, or a window's upper end, is therefore no sign that it's stable. In the other limit, if its carbon can also become graphite with no barrier, which may be too easy, the precursor alone first goes on depositing at 50 °C in rev-vdW-DF2. Only bare C atoms and chains become graphite, so any other fragments can jam the face, and delay that by over 100 K."}, {"member": "Ru(10-11)", "note": "No temperature can be given in rev-vdW-DF2, optB88-vdW and RPBE. The precursor's carbon has no sink in the model's main runs, so any that stays shuts the face, and limits the growth by assumption. A lack of deposition by the precursor alone, or a window's upper end, is therefore no sign that it's stable. In the other limit, if its carbon can also become graphite with no barrier, which may be too easy, the precursor alone first goes on depositing at 325 °C in rev-vdW-DF2. Only bare C atoms and chains become graphite, so any other fragments can jam the face, and delay that by over 100 K.", "r²SCAN+rVV10": 348.0}, {"member": "Ru(10-15)", "note": "No temperature can be given in rev-vdW-DF2, r²SCAN+rVV10, optB88-vdW and RPBE. At 300 °C in optB88-vdW the deposit rises in step with the precursor's dose, though the precursor alone deposits almost nothing. That run has only the shared steps, and may crowd the precursor's own O, N or Si differently, so either result may be false. In the model all sites are alike, and each fragment and top has the best place that was found, so on this face every site can act as the step's edge, and the terraces have no paths of their own. As the precursor lands, a ligand already lets go of much of its hold on the metal, so its binding includes that, and its first barriers aren't those of the whole molecule. Whether a search finds such a form is partly chance, and can make similar precursors' binding differ by over 2 eV. The precursor's carbon has no sink in the model's main runs, so any that stays shuts the face, and limits the growth by assumption. A lack of deposition by the precursor alone, or a window's upper end, is therefore no sign that it's stable. In the other limit, if its carbon can also become graphite with no barrier, which may be too easy, the precursor alone first goes on depositing at 300 °C in rev-vdW-DF2. Only bare C atoms and chains become graphite, so any other fragments can jam the face, and delay that by over 100 K."}]}, {"quantity": "the lowest temperature at which one dose of the precursor by itself leaves a C atom a nm² in broken ligands, in K", "methods_and_checks": ["Our own mean-field simulations of thermal ALD on one face of the film, every 25 °C from 50 to 650 °C, with rate constants from plane-wave DFT: rev-vdW-DF2's structures and vibrations, and each functional's single points. Doses are 10 Pa of the precursor for 2 s and 100 Pa of each co-reactant for 10 s. optB88-vdW is close kin to rev-vdW-DF2, and RPBE has no dispersion, which can give a molecule a false barrier to landing. The model has only the film's own surface and buries free carbon only where a quantity says so, so it can miss the decomposition that ends a real window. It assumes that by-products never return, so that an uphill cycle can run, that a dose of Si or B limits itself, and that just one layer of a compound film can react in a cycle, and mixes freely. It also assumes that H and a co-reactant's own species don't crowd the precursor's, though in DFT's layers they do. Many windows rest on that, so a note gives rev-vdW-DF2's value with shared crowding where it differs. Each cycle has its own list of steps, whose choice can change a carbon-bearing precursor's growth hundreds of times, and decide whether there is any. A full layer can jam, since a step's products need their whole size in it, which can give a false lack of growth. Growth can be very sensitive to those sizes: making one residue 7% smaller cut one cycle's a hundredfold, and giving fragments that differ only in H their own sizes, in place of one, moved some onsets by over 200 K, in several functionals alike. Growth counts as the film's where it's near its composition, the precursor doesn't go on depositing with its residues, and no one foreign solid stays favoured, with over one atom a nm² of its foreign elements on the face, through all the doses (in unlimited growth, the precursor's) of the last cycle, or of most of the last ones where they swing. One usually is after some dose, so a real film may be impure. Growth doesn't count as self-limited where a longer dose of the precursor, or of a co-reactant with Al or Zn, was found to raise the deposit steeply, to several layers. All four functionals put every checked deposition from a halide, a carbonyl or RuO4 too far uphill, by about half of its enthalpy's mean size, so a lack of growth, or etching, may be false even where they agree. This model missed our pass mark against published processes (70% of each outcome right, and temperatures within 50 K, better than guessing their median and 75% in order). So did an earlier version, whose cases guided its changes. It ran at its own doses, on flat faces, and is fitted to no case, but wasn't built blind to any. Growth counted, self-limited or not, at any temperature that the paper tried, unless one foreign solid stayed favoured. The figures are rev-vdW-DF2's. Its new cases are too few for a pass. Of 6 processes that grew the metal, it grew it in 3, but all of those are just old cases with one more dose. In 6 that grew an oxide or a nitride, it grew no metal, but nothing else either. For 7 precursors, its temperatures of decomposition were a mean 219 K from the published ones (42% of the absolute temperature; +162 K with its sign), or 120 K (23%; +40 K) if their carbon can become graphite, against 85 K for guessing their median. Many of the published ones are only upper bounds, and one is disputed. On the old cases, which are no test of the changes, it grew the metal in 19 of the 24 that did (RPBE in 4, and rev-vdW-DF2 in 2 if every adsorbate crowds every other), and wrongly in 3 of the 11 that didn't. It was off by 78 K (16%; +58 K) in 18 lowest reported temperatures of growth, against 47 K for guessing, and by 267 K (50%; +255 K) in 8 of decomposition, or 126 K (24%; +37 K) with graphite, against 86 K. Temperatures outside 50 to 650 °C count as those ends, and without graphite 9 of the 15 precursors didn't decompose below 650 °C. Most of the processes that grew the metal burn the ligands of Ru, Rh or Ir, and none confirms the model's growth from a chloride, or of a silicide or an aluminide. The model also missed our pass mark on published processes for Co, Cu, Ni, Pt, W and four nitrides, with no silicide or aluminide among them. They were listed beforehand, but the model was then changed after runs on closely related cycles, and a few weren't calculated. In rev-vdW-DF2 it grew the metal in 13 of 15 that did (7 if every adsorbate crowds every other, and 4 in RPBE), though two of those were only a Cu precursor's own decomposition. The count stayed at 13 until more of nitrogen's steps were added, which made it 14, but that came after these results had been seen, so the gain is no test. It grew the metal in just 2 of 12 more that had been set aside as poorer tests. It grew a conducting nitride in 2 of 10 that did, and only from 450 °C. Of 28 that gave an oxide, another nitride or nothing, it wrongly grew the conductor in 11 (4 with that crowding), and nothing in 14. With O₂ or O₃ as the only co-reactant, all 12 processes of Co, Cu, Ni and W really gave oxides, but it gave the metal in 7. It was off by a mean 122 K (23% of the absolute temperature; +89 K with its sign) in 11 lowest reported temperatures of growth, most of all on the nitrides, against 79 K for guessing their median. In 11 temperatures of decomposition, many only bounds and none on Cu or Ni, it was off by 264 K (51%; +264 K), or 135 K (26%; +84 K) with graphite, against 66 K. Those figures count as 650 °C the 2 that didn't grow below that, and the 7 that didn't decompose (1 with graphite)."], "members": [{"member": "Ru(0001)", "note": "None up to 923 K in RPBE. Perhaps lower in rev-vdW-DF2, r²SCAN+rVV10 and optB88-vdW. Its outcome depends on steps whose tops weren't found. The precursor's carbon has no sink in the model's main runs, so any that stays shuts the face, and limits the growth by assumption. A lack of deposition by the precursor alone, or a window's upper end, is therefore no sign that it's stable. In the other limit, if its carbon can also become graphite with no barrier, which may be too easy, the precursor alone first goes on depositing at 50 °C in rev-vdW-DF2. Only bare C atoms and chains become graphite, so any other fragments can jam the face, and delay that by over 100 K."}, {"member": "Ru(10-11)", "note": "None up to 923 K in RPBE. Perhaps lower in rev-vdW-DF2, r²SCAN+rVV10 and optB88-vdW. The precursor's carbon has no sink in the model's main runs, so any that stays shuts the face, and limits the growth by assumption. A lack of deposition by the precursor alone, or a window's upper end, is therefore no sign that it's stable. In the other limit, if its carbon can also become graphite with no barrier, which may be too easy, the precursor alone first goes on depositing at 325 °C in rev-vdW-DF2. Only bare C atoms and chains become graphite, so any other fragments can jam the face, and delay that by over 100 K."}, {"member": "Ru(10-15)", "note": "Perhaps lower in rev-vdW-DF2, r²SCAN+rVV10 and optB88-vdW. At 300 °C in optB88-vdW the deposit rises in step with the precursor's dose, though the precursor alone deposits almost nothing. That run has only the shared steps, and may crowd the precursor's own O, N or Si differently, so either result may be false. In the model all sites are alike, and each fragment and top has the best place that was found, so on this face every site can act as the step's edge, and the terraces have no paths of their own. As the precursor lands, a ligand already lets go of much of its hold on the metal, so its binding includes that, and its first barriers aren't those of the whole molecule. Whether a search finds such a form is partly chance, and can make similar precursors' binding differ by over 2 eV. The precursor's carbon has no sink in the model's main runs, so any that stays shuts the face, and limits the growth by assumption. A lack of deposition by the precursor alone, or a window's upper end, is therefore no sign that it's stable. In the other limit, if its carbon can also become graphite with no barrier, which may be too easy, the precursor alone first goes on depositing at 300 °C in rev-vdW-DF2. Only bare C atoms and chains become graphite, so any other fragments can jam the face, and delay that by over 100 K.", "RPBE": 373.0}]}, {"quantity": "the lowest temperature at which the precursor by itself goes on depositing if its carbon can also become graphite with no barrier, in K", "methods_and_checks": ["Our own mean-field simulations of thermal ALD on one face of the film, every 25 °C from 50 to 650 °C, with rate constants from plane-wave DFT: rev-vdW-DF2's structures and vibrations, and each functional's single points. Doses are 10 Pa of the precursor for 2 s and 100 Pa of each co-reactant for 10 s. optB88-vdW is close kin to rev-vdW-DF2, and RPBE has no dispersion, which can give a molecule a false barrier to landing. The model has only the film's own surface and buries free carbon only where a quantity says so, so it can miss the decomposition that ends a real window. It assumes that by-products never return, so that an uphill cycle can run, that a dose of Si or B limits itself, and that just one layer of a compound film can react in a cycle, and mixes freely. It also assumes that H and a co-reactant's own species don't crowd the precursor's, though in DFT's layers they do. Many windows rest on that, so a note gives rev-vdW-DF2's value with shared crowding where it differs. Each cycle has its own list of steps, whose choice can change a carbon-bearing precursor's growth hundreds of times, and decide whether there is any. A full layer can jam, since a step's products need their whole size in it, which can give a false lack of growth. Growth can be very sensitive to those sizes: making one residue 7% smaller cut one cycle's a hundredfold, and giving fragments that differ only in H their own sizes, in place of one, moved some onsets by over 200 K, in several functionals alike. Growth counts as the film's where it's near its composition, the precursor doesn't go on depositing with its residues, and no one foreign solid stays favoured, with over one atom a nm² of its foreign elements on the face, through all the doses (in unlimited growth, the precursor's) of the last cycle, or of most of the last ones where they swing. One usually is after some dose, so a real film may be impure. Growth doesn't count as self-limited where a longer dose of the precursor, or of a co-reactant with Al or Zn, was found to raise the deposit steeply, to several layers. All four functionals put every checked deposition from a halide, a carbonyl or RuO4 too far uphill, by about half of its enthalpy's mean size, so a lack of growth, or etching, may be false even where they agree. This model missed our pass mark against published processes (70% of each outcome right, and temperatures within 50 K, better than guessing their median and 75% in order). So did an earlier version, whose cases guided its changes. It ran at its own doses, on flat faces, and is fitted to no case, but wasn't built blind to any. Growth counted, self-limited or not, at any temperature that the paper tried, unless one foreign solid stayed favoured. The figures are rev-vdW-DF2's. Its new cases are too few for a pass. Of 6 processes that grew the metal, it grew it in 3, but all of those are just old cases with one more dose. In 6 that grew an oxide or a nitride, it grew no metal, but nothing else either. For 7 precursors, its temperatures of decomposition were a mean 219 K from the published ones (42% of the absolute temperature; +162 K with its sign), or 120 K (23%; +40 K) if their carbon can become graphite, against 85 K for guessing their median. Many of the published ones are only upper bounds, and one is disputed. On the old cases, which are no test of the changes, it grew the metal in 19 of the 24 that did (RPBE in 4, and rev-vdW-DF2 in 2 if every adsorbate crowds every other), and wrongly in 3 of the 11 that didn't. It was off by 78 K (16%; +58 K) in 18 lowest reported temperatures of growth, against 47 K for guessing, and by 267 K (50%; +255 K) in 8 of decomposition, or 126 K (24%; +37 K) with graphite, against 86 K. Temperatures outside 50 to 650 °C count as those ends, and without graphite 9 of the 15 precursors didn't decompose below 650 °C. Most of the processes that grew the metal burn the ligands of Ru, Rh or Ir, and none confirms the model's growth from a chloride, or of a silicide or an aluminide. The model also missed our pass mark on published processes for Co, Cu, Ni, Pt, W and four nitrides, with no silicide or aluminide among them. They were listed beforehand, but the model was then changed after runs on closely related cycles, and a few weren't calculated. In rev-vdW-DF2 it grew the metal in 13 of 15 that did (7 if every adsorbate crowds every other, and 4 in RPBE), though two of those were only a Cu precursor's own decomposition. The count stayed at 13 until more of nitrogen's steps were added, which made it 14, but that came after these results had been seen, so the gain is no test. It grew the metal in just 2 of 12 more that had been set aside as poorer tests. It grew a conducting nitride in 2 of 10 that did, and only from 450 °C. Of 28 that gave an oxide, another nitride or nothing, it wrongly grew the conductor in 11 (4 with that crowding), and nothing in 14. With O₂ or O₃ as the only co-reactant, all 12 processes of Co, Cu, Ni and W really gave oxides, but it gave the metal in 7. It was off by a mean 122 K (23% of the absolute temperature; +89 K with its sign) in 11 lowest reported temperatures of growth, most of all on the nitrides, against 79 K for guessing their median. In 11 temperatures of decomposition, many only bounds and none on Cu or Ni, it was off by 264 K (51%; +264 K), or 135 K (26%; +84 K) with graphite, against 66 K. Those figures count as 650 °C the 2 that didn't grow below that, and the 7 that didn't decompose (1 with graphite)."], "members": [{"member": "Ru(0001)", "note": "No temperature can be given in RPBE. Perhaps lower in rev-vdW-DF2, r²SCAN+rVV10 and optB88-vdW. Its outcome depends on steps whose tops weren't found. The precursor's carbon has no sink in the model's main runs, so any that stays shuts the face, and limits the growth by assumption. A lack of deposition by the precursor alone, or a window's upper end, is therefore no sign that it's stable. In the other limit, if its carbon can also become graphite with no barrier, which may be too easy, the precursor alone first goes on depositing at 50 °C in rev-vdW-DF2. Only bare C atoms and chains become graphite, so any other fragments can jam the face, and delay that by over 100 K."}, {"member": "Ru(10-11)", "note": "No temperature can be given in RPBE. The precursor's carbon has no sink in the model's main runs, so any that stays shuts the face, and limits the growth by assumption. A lack of deposition by the precursor alone, or a window's upper end, is therefore no sign that it's stable. In the other limit, if its carbon can also become graphite with no barrier, which may be too easy, the precursor alone first goes on depositing at 325 °C in rev-vdW-DF2. Only bare C atoms and chains become graphite, so any other fragments can jam the face, and delay that by over 100 K.", "rev-vdW-DF2": 598.0, "r²SCAN+rVV10": 348.0}, {"member": "Ru(10-15)", "note": "At 300 °C in optB88-vdW the deposit rises in step with the precursor's dose, though the precursor alone deposits almost nothing. That run has only the shared steps, and may crowd the precursor's own O, N or Si differently, so either result may be false. In the model all sites are alike, and each fragment and top has the best place that was found, so on this face every site can act as the step's edge, and the terraces have no paths of their own. As the precursor lands, a ligand already lets go of much of its hold on the metal, so its binding includes that, and its first barriers aren't those of the whole molecule. Whether a search finds such a form is partly chance, and can make similar precursors' binding differ by over 2 eV. The precursor's carbon has no sink in the model's main runs, so any that stays shuts the face, and limits the growth by assumption. A lack of deposition by the precursor alone, or a window's upper end, is therefore no sign that it's stable. In the other limit, if its carbon can also become graphite with no barrier, which may be too easy, the precursor alone first goes on depositing at 300 °C in rev-vdW-DF2. Only bare C atoms and chains become graphite, so any other fragments can jam the face, and delay that by over 100 K.", "r²SCAN+rVV10": 623.0, "RPBE": 498.0}]}, {"quantity": "the width of the film's window of self-limited growth up to 400 °C, in K (25 for each temperature in it)", "methods_and_checks": ["Our own mean-field simulations of thermal ALD on one face of the film, every 25 °C from 50 to 650 °C, with rate constants from plane-wave DFT: rev-vdW-DF2's structures and vibrations, and each functional's single points. Doses are 10 Pa of the precursor for 2 s and 100 Pa of each co-reactant for 10 s. optB88-vdW is close kin to rev-vdW-DF2, and RPBE has no dispersion, which can give a molecule a false barrier to landing. The model has only the film's own surface and buries free carbon only where a quantity says so, so it can miss the decomposition that ends a real window. It assumes that by-products never return, so that an uphill cycle can run, that a dose of Si or B limits itself, and that just one layer of a compound film can react in a cycle, and mixes freely. It also assumes that H and a co-reactant's own species don't crowd the precursor's, though in DFT's layers they do. Many windows rest on that, so a note gives rev-vdW-DF2's value with shared crowding where it differs. Each cycle has its own list of steps, whose choice can change a carbon-bearing precursor's growth hundreds of times, and decide whether there is any. A full layer can jam, since a step's products need their whole size in it, which can give a false lack of growth. Growth can be very sensitive to those sizes: making one residue 7% smaller cut one cycle's a hundredfold, and giving fragments that differ only in H their own sizes, in place of one, moved some onsets by over 200 K, in several functionals alike. Growth counts as the film's where it's near its composition, the precursor doesn't go on depositing with its residues, and no one foreign solid stays favoured, with over one atom a nm² of its foreign elements on the face, through all the doses (in unlimited growth, the precursor's) of the last cycle, or of most of the last ones where they swing. One usually is after some dose, so a real film may be impure. Growth doesn't count as self-limited where a longer dose of the precursor, or of a co-reactant with Al or Zn, was found to raise the deposit steeply, to several layers. All four functionals put every checked deposition from a halide, a carbonyl or RuO4 too far uphill, by about half of its enthalpy's mean size, so a lack of growth, or etching, may be false even where they agree. This model missed our pass mark against published processes (70% of each outcome right, and temperatures within 50 K, better than guessing their median and 75% in order). So did an earlier version, whose cases guided its changes. It ran at its own doses, on flat faces, and is fitted to no case, but wasn't built blind to any. Growth counted, self-limited or not, at any temperature that the paper tried, unless one foreign solid stayed favoured. The figures are rev-vdW-DF2's. Its new cases are too few for a pass. Of 6 processes that grew the metal, it grew it in 3, but all of those are just old cases with one more dose. In 6 that grew an oxide or a nitride, it grew no metal, but nothing else either. For 7 precursors, its temperatures of decomposition were a mean 219 K from the published ones (42% of the absolute temperature; +162 K with its sign), or 120 K (23%; +40 K) if their carbon can become graphite, against 85 K for guessing their median. Many of the published ones are only upper bounds, and one is disputed. On the old cases, which are no test of the changes, it grew the metal in 19 of the 24 that did (RPBE in 4, and rev-vdW-DF2 in 2 if every adsorbate crowds every other), and wrongly in 3 of the 11 that didn't. It was off by 78 K (16%; +58 K) in 18 lowest reported temperatures of growth, against 47 K for guessing, and by 267 K (50%; +255 K) in 8 of decomposition, or 126 K (24%; +37 K) with graphite, against 86 K. Temperatures outside 50 to 650 °C count as those ends, and without graphite 9 of the 15 precursors didn't decompose below 650 °C. Most of the processes that grew the metal burn the ligands of Ru, Rh or Ir, and none confirms the model's growth from a chloride, or of a silicide or an aluminide. The model also missed our pass mark on published processes for Co, Cu, Ni, Pt, W and four nitrides, with no silicide or aluminide among them. They were listed beforehand, but the model was then changed after runs on closely related cycles, and a few weren't calculated. In rev-vdW-DF2 it grew the metal in 13 of 15 that did (7 if every adsorbate crowds every other, and 4 in RPBE), though two of those were only a Cu precursor's own decomposition. The count stayed at 13 until more of nitrogen's steps were added, which made it 14, but that came after these results had been seen, so the gain is no test. It grew the metal in just 2 of 12 more that had been set aside as poorer tests. It grew a conducting nitride in 2 of 10 that did, and only from 450 °C. Of 28 that gave an oxide, another nitride or nothing, it wrongly grew the conductor in 11 (4 with that crowding), and nothing in 14. With O₂ or O₃ as the only co-reactant, all 12 processes of Co, Cu, Ni and W really gave oxides, but it gave the metal in 7. It was off by a mean 122 K (23% of the absolute temperature; +89 K with its sign) in 11 lowest reported temperatures of growth, most of all on the nitrides, against 79 K for guessing their median. In 11 temperatures of decomposition, many only bounds and none on Cu or Ni, it was off by 264 K (51%; +264 K), or 135 K (26%; +84 K) with graphite, against 66 K. Those figures count as 650 °C the 2 that didn't grow below that, and the 7 that didn't decompose (1 with graphite)."], "members": [{"member": "Ru(0001)", "note": "With shared crowding, 0 K. The precursor's own deposition leaves 0 K of rev-vdW-DF2's window if its carbon can also become graphite with no barrier. At 350 °C rev-vdW-DF2 favours solid C after Ru(C6H6)(chd), by 0.57 eV an atom; and RuO2 after O2, by 0.64 eV an atom. The model keeps such atoms on top, for another dose to remove, so a real film may be less pure, or that solid. Its outcome depends on steps whose tops weren't found. The precursor's carbon has no sink in the model's main runs, so any that stays shuts the face, and limits the growth by assumption. A lack of deposition by the precursor alone, or a window's upper end, is therefore no sign that it's stable. In the other limit, if its carbon can also become graphite with no barrier, which may be too easy, the precursor alone first goes on depositing at 50 °C in rev-vdW-DF2. Only bare C atoms and chains become graphite, so any other fragments can jam the face, and delay that by over 100 K. RuO2 leaves as fast as its vapour pressure in the model allows at 500 °C in RPBE. That rate is an upper bound, and the pressure can be several powers of ten off, so any etching, onset or end of growth there is unsure. Up to 400 °C the film is etched as RuO4 in only some functionals (350 to 400 °C in RPBE), so that may be their error.", "rev-vdW-DF2": 125.0, "r²SCAN+rVV10": 100.0, "optB88-vdW": 100.0, "RPBE": 0.0}, {"member": "Ru(10-11)", "note": "With shared crowding, 0 K. The precursor's own deposition leaves 25 K of rev-vdW-DF2's window if its carbon can also become graphite with no barrier. At 350 °C rev-vdW-DF2 favours solid C after Ru(C6H6)(chd), by 0.48 eV an atom; and RuO2 after O2, by 0.64 eV an atom. The model keeps such atoms on top, for another dose to remove, so a real film may be less pure, or that solid. The precursor's carbon has no sink in the model's main runs, so any that stays shuts the face, and limits the growth by assumption. A lack of deposition by the precursor alone, or a window's upper end, is therefore no sign that it's stable. In the other limit, if its carbon can also become graphite with no barrier, which may be too easy, the precursor alone first goes on depositing at 325 °C in rev-vdW-DF2. Only bare C atoms and chains become graphite, so any other fragments can jam the face, and delay that by over 100 K. RuO3 leaves as fast as its vapour pressure in the model allows at 625 to 650 °C in r²SCAN+rVV10. That rate is an upper bound, and the pressure can be several powers of ten off, so any etching, onset or end of growth there is unsure. Up to 400 °C the film is etched as RuO4 in only some functionals (325 to 400 °C in RPBE), so that may be their error. Near or below the simulated amounts of O*, DFT's layers rebuild the face or react, so their saturation is unsure, and a real face may go on reacting.", "rev-vdW-DF2": 125.0, "r²SCAN+rVV10": 100.0, "optB88-vdW": 100.0, "RPBE": 0.0}, {"member": "Ru(10-15)", "note": "At 300 °C in optB88-vdW the deposit rises in step with the precursor's dose, though the precursor alone deposits almost nothing. That run has only the shared steps, and may crowd the precursor's own O, N or Si differently, so either result may be false. In the model all sites are alike, and each fragment and top has the best place that was found, so on this face every site can act as the step's edge, and the terraces have no paths of their own. As the precursor lands, a ligand already lets go of much of its hold on the metal, so its binding includes that, and its first barriers aren't those of the whole molecule. Whether a search finds such a form is partly chance, and can make similar precursors' binding differ by over 2 eV. The precursor's carbon has no sink in the model's main runs, so any that stays shuts the face, and limits the growth by assumption. A lack of deposition by the precursor alone, or a window's upper end, is therefore no sign that it's stable. In the other limit, if its carbon can also become graphite with no barrier, which may be too easy, the precursor alone first goes on depositing at 300 °C in rev-vdW-DF2. Only bare C atoms and chains become graphite, so any other fragments can jam the face, and delay that by over 100 K. RuO2 or RuO3 leaves as fast as its vapour pressure in the model allows at 550 to 650 °C in rev-vdW-DF2; 600 to 650 °C in r²SCAN+rVV10; 525 to 650 °C in optB88-vdW; 400 to 575 °C in RPBE. That rate is an upper bound, and the pressure can be several powers of ten off, so any etching, onset or end of growth there is unsure. Growth counts as self-limited at 500 °C in rev-vdW-DF2; 550 °C in r²SCAN+rVV10; 500 to 525 °C in optB88-vdW, though it's unlimited at a lower temperature. Only thresholds tell the two apart, so it may still rise in step with the dose. At 275 °C in optB88-vdW the cycles don't settle, but swing, and their mean is given. Such swings need the model's uniform layer, and may not be real. Up to 400 °C the film is etched as RuO4 in only some functionals (300 to 400 °C in RPBE), so that may be their error. Near or below the simulated amounts of O*, DFT's layers rebuild the face or react, so their saturation is unsure, and a real face may go on reacting.", "rev-vdW-DF2": 0.0, "r²SCAN+rVV10": 0.0, "optB88-vdW": 0.0, "RPBE": 25.0}], "agreement": {"margin": 25.0, "all methods but RPBE": {"on_each_member's_sign": {"agree": 2, "disagree": 0, "too_close_to_tell": 1}, "on_each_pair's_order": {"agree": 2, "disagree": 0, "too_close_to_tell": 1}}, "all methods": {"on_each_member's_sign": {"agree": 0, "disagree": 0, "too_close_to_tell": 3}, "on_each_pair's_order": {"agree": 0, "disagree": 0, "too_close_to_tell": 3}}, "r²SCAN+rVV10 against rev-vdW-DF2": {"on_each_member's_sign": {"agree": 2, "disagree": 0, "too_close_to_tell": 1}, "on_each_pair's_order": {"agree": 2, "disagree": 0, "too_close_to_tell": 1}, "mean_difference": -16.7, "mean_absolute_difference_as_percent_of_the_mean_size": 20.0, "mean_absolute_difference_in_changes_between_members_as_percent_of_their_mean_size": 20.0}, "optB88-vdW against rev-vdW-DF2": {"on_each_member's_sign": {"agree": 2, "disagree": 0, "too_close_to_tell": 1}, "on_each_pair's_order": {"agree": 2, "disagree": 0, "too_close_to_tell": 1}, "mean_difference": -16.7, "mean_absolute_difference_as_percent_of_the_mean_size": 20.0, "mean_absolute_difference_in_changes_between_members_as_percent_of_their_mean_size": 20.0}, "RPBE against rev-vdW-DF2": {"on_each_member's_sign": {"agree": 0, "disagree": 0, "too_close_to_tell": 3}, "on_each_pair's_order": {"agree": 0, "disagree": 0, "too_close_to_tell": 3}, "mean_difference": -75.0, "mean_absolute_difference_as_percent_of_the_mean_size": 110.0, "mean_absolute_difference_in_changes_between_members_as_percent_of_their_mean_size": 120.0}}}]}